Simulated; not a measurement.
{"formula": "Y12Cr5C15", "space_group": "P-62m", "property": "Bader charges", "method": {"name": "r²SCAN, with Bader's analysis of the density", "program": "our DFT code", "known_error": "In our tests on over 100 crystals, our DFT code's and VASP's mean charges of an element differed by 0.01 e in the median, and by about 0.3 e at most, in perchlorates, where our DFT code's match a calculation with all the electrons."}, "notes": ["Sites are numbered by element in the order of the structure's list, and are given only where an element's atoms differ by 0.05 e or more.", "A Bader charge is not an oxidation state: in a salt it's usually smaller, and in an alloy it also counts how the atoms share the space.", "Our own script averages the atoms' charges, and gives any maximum of the density on a bond between two like atoms of a non-metal or metalloid to those atoms.", "Electrons between the atoms, as in an electride, count as an atom's unless the density has a maximum there."], "caution": "The crystal's structure or ground state is in some doubt; see the notes after the results.", "structure": {"cell": {"a": 10.53, "c": 5.073}, "sites": [["Y", "3f", 0.2062, 0, 0], ["Y", "3f", 0.5742, 0, 0], ["Y", "6k", 0.1859, 0.4562, 0.5], ["Cr", "2c", "1/3", "2/3", 0], ["Cr", "3g", 0.8568, 0, 0.5], ["C", "3g", 0.2058, 0, 0.5], ["C", "3g", 0.5505, 0, 0.5], ["C", "3g", 0.6781, 0, 0.5], ["C", "6j", 0.1958, 0.4751, 0]], "relaxed_in": "r²SCAN", "starting_structure": "a guess, made by putting other elements into another crystal's structure, and relaxing or resizing it with learned potentials"}, "values": {"mean_charges_e": {"Y": 1.79, "Cr": 0.53, "C": -1.61}, "charges_of_unlike_sites_e": {"Y1": 1.74, "Y2": 1.9, "Y3": 1.75, "Cr1": 0.65, "Cr2": 0.45, "C1": -1.89, "C2": -1.17, "C3": -1.18, "C4": -1.89}, "mean_basin_volumes_Å3": {"Y": 14.8, "Cr": 15.0, "C": 15.6}}, "ground_state": {"method": "r²SCAN", "program": "our DFT code", "energy_above_hull_meV_per_atom": 0, "magnetic_order": "antiferromagnetic"}, "notes_on_the_results": {"notes": ["The remaining notes are on the crystal's structure and ground state.", "DFT often gives a metal weak moments that the real one lacks, so this one's may not be real."]}, "run_times": {"this_property": ["Our DFT code, r²SCAN single point with Bader charges (64 atoms, 5×5×5 k-mesh, spin-polarised): 6.3 min on 16 vCPUs (AMD EPYC)."]}}